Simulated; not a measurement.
{"reaction": "SiH3N(CH3)2 + SiH4 → CH3N(CH3)SiH2SiH3 + H2", "what": "Silylation in the gas: the SiH3 of SiH4 takes the place of H on Si, and that leaves with its H.", "about": "One reaction of two uncharged molecules in the gas. The first is a precursor for atomic layer or chemical vapour deposition, a fragment of one or the product of its earlier exchanges, and the other a co-reactant, etchant, by-product or radical that it may meet. Such reactions run where doses overlap, and are only analogues of those on a surface. The reaction was listed by rule, so the same pair may react faster in another way, and its molecules may never have been made. Each is taken as a monomer, though some, such as BH3 and many of Al's, dimerise. Formulas show which atoms are joined, and no multiple bonds.", "method": {"program": "PySCF 2.15.1, in Gaussian basis sets with density fitting. Elements beyond Kr have scalar-relativistic core potentials, and lighter ones no relativity.", "search": "The learned potential OrbMol-v2 searched each molecule's shapes, conformers and spins. It sought the path from random guesses with the bonds half made, and by drawing the free molecules together, and followed each saddle down on both sides. Isomers of one complex are taken to interconvert freely.", "structures": "The lowest few forms of each molecule and the lowest path's saddles were relaxed in ωB97X-D3(BJ), in def2-TZVP with def2-SVP on C and H. So were that path's intermediates, and the reactants' complex and the deepest one where the potential binds them by over 34 kJ/mol, in one whole spin. That functional also gave the harmonic vibrations (by finite differences), the dipoles, the Mayer bond orders and the Hirshfeld charges, whose free atoms are spherical, spin-restricted Hartree–Fock ones.", "energies": "Single points on those structures in def2-TZVPD, with no counterpoise correction. ωB97M-V is the main method, and each molecule has the spin that is lowest in it. Open shells are unrestricted, and so is a singlet saddle, pair's complex or molecule with a partly filled d shell, where ωB97X-D3(BJ) finds that lower. Those states were tested for stability only in that functional, from which the others start. The d⁰ molecules of Cr, Ru and Os were tested too, unless a doubt says otherwise, but are taken as open shells only where all four functionals prefer that by 8 kJ/mol or more, since exact exchange favours it. Other singlet molecules are restricted and untested. r²SCAN has no exact exchange, and usually puts barriers too low. Spin–orbit coupling is left out, but for the levels of free O, OH and halogen atoms, which are from separate first-order PBE0 runs in our DFT code.", "CCSD(T)": "On restricted Hartree–Fock orbitals with a frozen core, in def2-TZVPP, plus MP2's change on going to def2-QZVPP. It isn't extrapolated to a complete basis. Transition metals' outer s and p shells, and the d shells of Ga to Br and In to I, are correlated in these valence bases with no counterpoise correction, which overbinds their saddles and complexes (by up to 26 kJ/mol, or 39%, in a few tests in MP2).", "thermal_terms": "Ideal gases at 1 bar, of rigid rotors with unscaled harmonic vibrations, each in one conformer. The entropy of modes under about 100 cm⁻¹ is damped by Grimme's formula. All the methods share these terms.", "rates": "Transition-state theory from the free reactants over each saddle, with Eckart's tunnelling. That is in series with their meeting, as hard spheres 5 Å across, and with the products' parting, by detailed balance with such a meeting (or for a single product, with its falling apart at kT/h). They're forward rates, in the limit of high pressure, with any complex in a steady state. An error of 10 kJ/mol changes one eightfold at 300 °C. The shared entropies' error can be tenfold too, and isn't in the spread."}, "known_errors": ["Against measurements on small molecules, ωB97M-V missed three of our five marks. Its reaction enthalpies are off by 7 kJ/mol on average (8%) in 27 cases with no transition metal, which passed, and by 20 (24%) in 14 with one, which missed. Its 16 rates of abstraction are off threefold on average, which passed. Its 12 other rates are off twentyfold, and their changes between like cases by 106%, which missed. The worst are its only two of transition metals: Ti(NMe2)4 with NH3 is ten million times too slow, for no known reason, and Fe(CO)4 with H2, which changes spin, 20,000 times too fast. Its 20 activation energies are off by 7 kJ/mol (42%), which missed. In that order CCSD(T), which lacks that Ti case, is off by 6%, 16%, elevenfold, eightfold and 21%. Four more cases have no calculated rate. Nearly all the rates are of silanes and germanes, and none is of Mo, W, Ru, Rh or Ir, nor of an exchange between centres, a silylation, an addition to an oxo or a transfer of O.", "In 47 random cases with a rate, most of them small, a separate search from other random starts gave one over ten times higher in 1 (2%), by 300,000 times, and over ten times lower in 2.", "DFT refines only the potential's lowest saddle for a stage, unless that fails. "], "molecules": {"SiH3N(CH3)2": {"spin": "singlet", "reacting_bonds": ["Si–H 1.49 Å, order 0.95"], "charges_e": ["Si +0.34"], "dipole_D": 1.06, "symmetry_number": 1}, "SiH4": {"spin": "singlet", "reacting_bonds": ["H–Si 1.48 Å, order 0.96"], "dipole_D": 0.0, "symmetry_number": 12}, "CH3N(CH3)SiH2SiH3": {"spin": "singlet", "reacting_bonds": ["Si–Si 2.33 Å, order 0.94"], "charges_e": ["Si +0.26"], "dipole_D": 1.26, "symmetry_number": 1}, "H2": {"spin": "singlet", "reacting_bonds": ["H–H 0.76 Å, order 1.00"], "dipole_D": 0.0, "symmetry_number": 2}}, "reaction_enthalpy_at_298_K_kJ_mol": {"ωB97M-V": 21.6, "PW6B95-D3(BJ)": 14.1, "PBE0-D3(BJ)": 8.1, "r²SCAN-D4": 10.5, "CCSD(T)": 18.3, "range": "13.5 kJ/mol, 93% of their mean size", "signs": "agree"}, "of_which_zero_point_kJ_mol": -11.1, "reaction_entropy_at_298_K_J_mol_K": -13.5, "ωB97M-V_reaction_free_energy_at_1_bar_kJ_mol": {"100 °C": 26.9, "200 °C": 28.3, "300 °C": 29.2, "400 °C": 30.0}, "paths": [{"whole_spin": "singlet", "tries": 144, "path": "The lowest that one search found. A lower one may exist.", "another_search": "Those tries were in two searches, and the other's path is 2.4 powers of ten slower at 300 °C in ωB97M-V.", "stages": [{"imaginary_mode_cm-1": "1207i", "enthalpy_over_the_free_reactants_at_298_K_kJ_mol": {"ωB97M-V": 231.8, "PW6B95-D3(BJ)": 214.0, "PBE0-D3(BJ)": 197.6, "r²SCAN-D4": 196.4, "CCSD(T)": 238.9, "range": "42.5 kJ/mol, 20% of their mean size", "signs": "agree"}, "of_which_zero_point_kJ_mol": 3.2, "entropy_at_298_K_J_mol_K": -151.7, "parting": ["Si–H 1.68 Å, order 0.51", "H–Si 1.84 Å, order 0.34"], "forming": ["Si–Si 2.53 Å, order 0.62", "H–H 1.05 Å, order 0.38"], "other_bonds_between_the_two": ["Si–H 1.74 Å, order 0.20"], "charge_on_the_first_reactants_atoms_e": 0.01, "structure_Å": "C 0.00 0.00 0.00; H -0.59 0.78 0.52; H -0.56 -0.95 0.07; H 0.95 -0.13 0.54; N 0.25 0.37 -1.38; C -0.96 0.55 -2.16; H -1.56 -0.38 -2.18; H -1.59 1.35 -1.73; H -0.71 0.82 -3.19; Si 1.83 0.58 -2.03; H 3.11 -0.18 -2.79; H 2.60 0.30 -0.79; H 1.43 0.96 -3.41; Si 3.36 2.59 -2.20; H 3.64 3.17 -3.54; H 2.38 3.50 -1.53; H 4.60 2.62 -1.38; H 3.43 0.81 -2.68"}]}], "rates": {"°C": [100, 200, 300, 400], "log10_rate_constant_cm3_per_molecule_and_s": {"ωB97M-V": [-46.3, -39.5, -35.0, -31.8], "PW6B95-D3(BJ)": [-43.8, -37.5, -33.4, -30.4], "PBE0-D3(BJ)": [-41.5, -35.7, -31.9, -29.1], "r²SCAN-D4": [-41.4, -35.6, -31.8, -29.0], "CCSD(T)": [-47.3, -40.3, -35.6, -32.3], "range": [5.9, 4.7, 3.8, 3.3]}, "ωB97M-V_log10_chance_per_collision": [-37.0, -30.2, -25.7, -22.6], "ωB97M-V_limited_at_300_°C_by": "a saddle", "ωB97M-V_tunnelling_factor_at_the_highest_saddle": [3.1, 1.9, 1.5, 1.3]}, "run_times": ["search over shapes, conformers and spins, with the learned potential OrbMol-v2, 4 runs (2 to 16 atoms): 12 to 35 s each on 4 vCPUs (AMD EPYC, Intel Xeon).", "ωB97X-D3(BJ) relaxations and vibrations, and single points in four functionals, in PySCF, 3 runs (2 to 13 atoms): 8 to 245 s each on 4 vCPUs (AMD EPYC).", "ωB97X-D3(BJ) relaxations and vibrations, and single points in four functionals, in PySCF (16 atoms): 372 s on 8 vCPUs (AMD EPYC).", "search for a reaction's path, with the learned potential OrbMol-v2, 2 runs (18 atoms): 602 to 1,116 s each on 16 vCPUs (AMD EPYC).", "ωB97X-D3(BJ) saddle search and vibrations, and single points in four functionals, in PySCF, 2 runs (18 atoms): 420 to 623 s each on 8 vCPUs (AMD EPYC, Intel Xeon).", "CCSD(T) in a triple-zeta basis, and MP2 in that and a quadruple-zeta one, in PySCF, 3 runs (16 to 18 atoms): 1,023 to 1,521 s each on 16 vCPUs (AMD EPYC, Intel Xeon).", "CCSD(T) in a triple-zeta basis, and MP2 in that and a quadruple-zeta one, in PySCF (13 atoms): 349 s on 8 vCPUs (AMD EPYC).", "CCSD(T) in a triple-zeta basis, and MP2 in that and a quadruple-zeta one, in PySCF, 2 runs (2 to 5 atoms): 4 to 38 s each on 4 vCPUs (AMD EPYC)."]}